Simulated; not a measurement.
{"material": "amorphous Si₇₉Al₂₁ oxynitride with 35% N", "family": "silicate, aluminate and oxynitride glasses", "design": {"Al": 21, "Mg": 0, "Sr": 0, "La": 0, "Y": 0, "Sc": 0, "Ta": 0, "Ti": 0, "nitrogen": 35}, "nominal_atomic_percent": {"Si": 30.24, "Al": 8.04, "O": 40.12, "N": 21.6}, "method": "One small cell of this glass, which a learned potential quenched from the melt. r²SCAN in the DFT code relaxed the atoms without spin, in a cell whose volume the potential had set, and HSE06 was run on the result. A gap lies between a cell's highest filled and lowest empty levels at Γ, so tail and defect states count. The formation energy is from the elements' crystals and O₂ and N₂ molecules, with no correction. The quench is many orders of magnitude faster than any real melt's, and the glass has no hydrogen or pores, so a deposited film may be denser or lighter. This composition may crystallise, unmix or lose nitrogen when it is really melted.", "check_against_measurements": "None of these values has been checked against measurements.", "atoms_in_the_cell": {"Al": 7, "N": 17, "O": 33, "Si": 24}, "shows_crystalline_order": false, "formation_energy_ev_per_atom": -2.186, "r2scan_gap_ev": 3.355, "hse06_gap_ev": 4.273, "relaxation": {"converged": true, "steps": 5, "energy_change_ev": -0.123, "largest_force_left_ev_per_angstrom": 0.055}, "structure_from_the_learned_potential": {"cubic_cell_side_angstrom": 10.029, "positions_angstrom": {"Al": [[3.5, 8.348, 8.58], [3.957, 5.01, 8.884], [7.665, 3.062, 4.464], [0.447, 4.867, 5.677], [4.478, 8.893, 3.448], [3.963, 7.03, 1.276], [5.537, 8.439, 6.246]], "N": [[1.227, 3.102, 6.33], [1.004, 1.271, 3.877], [5.303, 0.954, 9.966], [6.517, 6.78, 6.582], [2.476, 9.592, 9.389], [1.327, 5.629, 4.263], [3.473, 2.138, 4.818], [7.576, 3.895, 0.396], [4.084, 4.662, 3.536], [5.605, 5.951, 1.48], [7.042, 8.735, 5.167], [1.104, 8.491, 4.468], [1.887, 0.356, 6.494], [9.835, 4.842, 0.672], [4.627, 3.772, 0.215], [3.947, 8.745, 5.256], [4.06, 3.926, 7.188]], "O": [[5.786, 5.539, 8.947], [0.18, 0.616, 8.778], [7.476, 0.017, 8.412], [0.791, 7.042, 9.543], [8.976, 6.697, 4.752], [2.165, 7.89, 7.26], [2.339, 5.992, 1.654], [0.112, 7.009, 2.278], [9.05, 1.203, 6.688], [9.813, 2.349, 1.652], [8.847, 9.467, 3.29], [5.857, 3.22, 4.958], [5.048, 9.111, 7.906], [5.708, 1.596, 7.222], [5.014, 2.328, 2.45], [2.37, 2.088, 8.498], [3.749, 6.884, 9.52], [8.947, 3.691, 5.636], [2.214, 4.711, 8.624], [4.314, 7.159, 3.126], [6.741, 4.018, 7.13], [0.399, 5.985, 6.993], [3.53, 8.887, 1.728], [2.468, 1.452, 1.43], [5.992, 9.632, 3.005], [9.561, 8.491, 7.595], [1.817, 3.611, 2.624], [8.219, 3.921, 3.065], [6.602, 6.056, 4.061], [8.249, 5.722, 8.451], [7.558, 1.376, 4.294], [9.376, 3.362, 8.306], [0.983, 9.543, 1.858]], "Si": [[7.342, 9.867, 3.916], [9.584, 2.722, 6.845], [0.418, 9.726, 3.416], [5.889, 0.525, 8.483], [4.488, 2.995, 3.883], [2.323, 8.855, 5.746], [2.477, 3.457, 7.622], [0.629, 7.275, 7.896], [1.751, 0.622, 8.264], [2.434, 5.006, 3.127], [1.251, 2.139, 2.377], [0.361, 6.996, 3.917], [6.043, 4.72, 0.423], [7.393, 7.064, 5.113], [8.821, 4.491, 9.338], [4.804, 2.224, 0.817], [6.816, 5.566, 7.663], [8.855, 3.709, 1.619], [2.371, 9.861, 1.033], [0.73, 6.239, 0.959], [5.304, 5.844, 3.135], [9.004, 0.003, 7.86], [1.982, 1.687, 5.311], [5.432, 3.12, 6.666]]}}, "structure_relaxed_by_dft": {"cubic_cell_side_angstrom": 10.029, "positions_angstrom": {"Al": [[3.503, 8.361, 8.594], [3.965, 4.963, 8.896], [7.665, 3.048, 4.446], [0.487, 4.845, 5.679], [4.464, 8.898, 3.432], [3.98, 7.03, 1.27], [5.535, 8.466, 6.241]], "N": [[1.247, 3.102, 6.346], [0.976, 1.257, 3.88], [5.346, 0.971, 9.967], [6.519, 6.807, 6.603], [2.464, 9.595, 9.394], [1.338, 5.622, 4.261], [3.457, 2.113, 4.764], [7.566, 3.888, 0.393], [4.103, 4.66, 3.53], [5.626, 5.977, 1.487], [7.049, 8.775, 5.186], [1.099, 8.483, 4.472], [1.902, 0.359, 6.492], [9.821, 4.848, 0.672], [4.646, 3.773, 0.209], [3.945, 8.761, 5.245], [4.075, 3.9, 7.221]], "O": [[5.791, 5.542, 8.949], [0.168, 0.644, 8.773], [7.482, 10.027, 8.41], [0.788, 7.047, 9.54], [8.97, 6.706, 4.751], [2.181, 7.892, 7.26], [2.335, 5.97, 1.646], [0.104, 6.983, 2.28], [9.04, 1.184, 6.67], [9.787, 2.376, 1.68], [8.829, 9.427, 3.285], [5.852, 3.207, 4.963], [5.031, 9.138, 7.899], [5.738, 1.594, 7.213], [5.051, 2.317, 2.452], [2.386, 2.076, 8.507], [3.743, 6.895, 9.516], [8.965, 3.662, 5.629], [2.22, 4.678, 8.654], [4.27, 7.159, 3.111], [6.746, 4.036, 7.134], [0.421, 5.998, 6.983], [3.518, 8.906, 1.725], [2.415, 1.44, 1.432], [5.992, 9.606, 2.987], [9.581, 8.495, 7.588], [1.821, 3.597, 2.66], [8.179, 3.963, 3.066], [6.569, 6.122, 4.08], [8.26, 5.713, 8.45], [7.562, 1.375, 4.24], [9.365, 3.342, 8.305], [0.962, 9.514, 1.871]], "Si": [[7.331, 9.857, 3.889], [9.586, 2.698, 6.846], [0.393, 9.71, 3.421], [5.897, 0.531, 8.481], [4.496, 2.988, 3.876], [2.326, 8.852, 5.743], [2.488, 3.443, 7.641], [0.641, 7.287, 7.895], [1.741, 0.626, 8.263], [2.454, 4.999, 3.12], [1.225, 2.142, 2.384], [0.359, 6.985, 3.92], [6.041, 4.742, 0.424], [7.392, 7.107, 5.132], [8.809, 4.479, 9.337], [4.877, 2.244, 0.817], [6.823, 5.588, 7.666], [8.824, 3.727, 1.629], [2.336, 9.855, 1.041], [0.729, 6.227, 0.955], [5.298, 5.877, 3.137], [9.005, 0.002, 7.863], [1.977, 1.683, 5.293], [5.455, 3.118, 6.676]]}}, "run_times": ["a learned potential's quench at 7 K/ps in LAMMPS, 4 melts to a run, 4 runs (397 to 400 atoms): 3,729 to 4,117 s each on 4 vCPUs (Intel Xeon).", "a learned potential's quench of 6 small cells in LAMMPS (81 atoms): 220 s on 4 vCPUs (Intel Xeon).", "r²SCAN relaxation, 6 runs (81 atoms): 16 to 30 s each on 16 vCPUs (AMD EPYC).", "r²SCAN single point, 6 runs (81 atoms): 6 to 14 s each on 16 vCPUs (AMD EPYC, Intel Xeon).", "HSE06 single point, 6 runs (81 atoms): 16 to 32 s each on 16 vCPUs (AMD EPYC, Intel Xeon)."]}